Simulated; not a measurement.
{"material": "P6₃/mmc LaSeF(10-10) on Fd-3m ZnGa₂O₄(100)", "family": "junctions of semiconductors and insulators", "design": {"substrate": "ZnGa2O4", "film": "LaSeF", "fit": 1}, "method": "One abrupt interface between two stoichiometric slabs in vacuum, at 0 K, with the film strained to the substrate. Indices are on the axes of each space group's standard setting. Each crystal was relaxed beforehand in r²SCAN+rVV10 in VASP. The learned potential PET-MAD ranked its faces and endings, and with D3 chose the arrangement, and but for magnetic metals and some other magnets set the film's thinning and inner displacements and each slab's far face, which DFT holds as they are. r²SCAN+rVV10 in our DFT code (PAW, 480 eV, dipole correction) relaxed up to 6 Å on each side of the interface, and the same atoms of each slab alone, for up to three pairs of endings. The values are those of the pair with the highest work of separation less the cost of its two cuts, which is the potential's less what the bare slabs gain in DFT. A further search with PET-MAD and D3 then tried ZnGa₂O₄(100) ending in a chessboard of its tetrahedral cations, which needs a doubled cell. Its best pair of endings was relaxed in the same way, with its next if that was within 0.5 J/m², unless the potential put them over 1.5 J/m² behind the first search's best. They're ranked against single points of the first search's leading pair on that build. In that ranking the cuts' costs are from the bare slabs' DFT energies, with the potential's allowance for one face of a slab having relaxed more than the other. Any lead of under 0.4 J/m² then counts as a tie. Band edges are those of the unstrained bulk crystals in HSE06, plus any spin–orbit shift, lined up by the atoms' potentials in each slab's middle, and followed to the interface along any field there. The spin–orbit shifts of ZnGa₂O₄ and LaSeF are from r²SCAN in VASP. For ZnGa₂O₄, VASP's first run ended with a residual of over 0.02 in its density, so the shifts are a second's, which left the kinetic energy's density unmixed.", "check_against_measurements": {"summary": "The valence offsets were compared with published measurements on 103 pairs, whatever face was measured, and the conduction offsets on 40, many of them derived from measured gaps. They were 0.91 and 0.93 eV off (root mean square). Half of the valence offsets were within 0.38 eV, but 19 missed by over 1 eV, and the worst by 3.9 eV. Sorted afterwards, those with a face that is said to be made neutral by a partly filled plane, or with a warning of a field, did no better than predicting no change, and those with a gap of over 6 eV were about 1.2 eV off. The work and the dipole are unchecked. About a fifth of the library was added after this comparison: most of its magnets, ordered alloys and semimetals, every crystal of over 24 atoms, and those with Pr, Nd or a noble gas.", "properties": {"valence offset": {"bar": "missed, with a mean error in a change of 0.92 eV, against a bar of 0.35 and 1.76 for predicting no change", "least_change_taken_as_resolved": "0.95 eV"}, "conduction offset": {"bar": "missed, with a mean error in a change of 0.70 eV, against a bar of 0.35 and 1.42 for predicting no change", "least_change_taken_as_resolved": "0.95 eV"}}}, "known_limit": "Our DFT code often warns that a k-mesh, which is shifted off Γ, lacks the crystal's symmetry. For 107 bulk crystals with that warning, the HSE06 gaps were within 0.1 eV of VASP's. Its effect on the slabs is untested.", "warnings": ["Nothing tests how far the two crystals would react in time, or whether this interface could be grown. Other faces, endings or oxygen contents can give very different values."], "caution": "Some of these results are doubtful; see the notes after them.", "substrate": {"formula": "ZnGa2O4", "space_group": "Fd-3m", "lattice_lengths_A": [8.322, 8.322, 8.322], "face": "(100)", "cells_in_the_ending": 2, "outer_planes_before_relaxing": "Zn, Ga₄O₈ at 1.0 Å, Zn₂ at 2.1 Å", "on_the_relaxed_bare_face": "each element's outermost atom lies at a depth of 0.0 Å for Zn, 0.3 Å for O and 0.5 Å for Ga", "hse06_gap_eV": 4.41, "r2scan_rvv10_gap_without_spin_orbit_coupling_eV": 3.21, "spin_orbit_coupling_included": true, "bare_ionisation_energy_eV": 7.65, "bare_electron_affinity_eV": 3.24}, "film": {"formula": "LaSeF", "space_group": "P6_3/mmc", "lattice_lengths_A": [4.205, 4.205, 8.193], "face": "(10-10)", "cells_in_the_ending": 1, "outer_planes_before_relaxing": "F, La at 1.2 Å, Se₂ at 2.4 Å", "on_the_relaxed_bare_face": "each element's outermost atom lies at a depth of 0.0 Å for F, 1.2 Å for La and 2.4 Å for Se", "note": "The lattice lengths are the unstrained crystal's, and the bare levels the strained film's.", "hse06_gap_eV": 2.45, "r2scan_rvv10_gap_without_spin_orbit_coupling_eV": 2.08, "spin_orbit_coupling_included": true, "bare_ionisation_energy_eV": 5.42, "bare_electron_affinity_eV": 2.97}, "fit": "2 cells of LaSeF(10-10) on 2 of ZnGa₂O₄(100), with [1-210] along [001], in 69.3 Å² and 186 atoms; the film is strained by +1.6% and −1.1% in the plane and +0.3% along its normal", "values": {"valence_offset_eV": 2.92, "conduction_offset_eV": 0.95, "work_of_separation_J_per_m2": null, "shortest_distance_across_A": 1.9, "interface_dipole_eV": null, "alignment": "staggered (type II), with the lower conduction edge in ZnGa₂O₄ and the higher valence edge in LaSeF"}, "standard_errors": {"work_of_separation_J_per_m2": null, "valence_offset_eV": 0.3, "conduction_offset_eV": 0.3, "interface_dipole_eV": null, "shortest_distance_across_A": 0.08}, "definitions": {"valence_offset_eV": "The film's valence edge less the substrate's.", "conduction_offset_eV": "The film's conduction edge less the substrate's.", "work_of_separation_J_per_m2": "The energy to part the interface into two relaxed slabs, with the film still strained.", "shortest_distance_across_A": "The shortest distance between an atom of the substrate and one of the film.", "interface_dipole_eV": "How far joining raises the film's levels against the substrate's, from where a common vacuum level puts them.", "standard_errors": "Rough allowances for tied endings, a field in a slab, charge in r²SCAN's bands or a semimetal's gap on the k-mesh. They aren't statistical, and leave out the method's own error."}, "search": ["ZnGa₂O₄(100) is made neutral by a partly filled outer plane, and ends, before relaxing and in 2 cells of its face, in Zn, Ga₄O₈ at 1.0 Å, Zn₂ at 2.1 Å", "LaSeF ends, before relaxing and in one cell of its face, in F, La at 1.2 Å, Se₂ at 2.4 Å"], "other_endings": null, "bonding": "shortest distance across 1.90 Å (F–Ga, the film's atom first); contacts within 1.17 times their covalent radii and 0.7 Å of both atoms' shortest: F–Ga 1.4 per nm² at 1.90 Å, Se–Zn 1.4 per nm² at 2.33 Å, La–O 7.2 per nm² at 2.45–2.98 Å", "structure": {"cell_A": [[5.885, 5.885, 0.0], [-5.885, 5.885, 0.0], [0.0, 0.0, 51.2]], "symbols": "Zn O O O O Ga Ga Ga Ga O O O O Zn Zn O O O O Ga Ga Ga Ga O O O O Zn Zn O O O O Ga Ga Ga Ga O O O O Zn Zn O O O O Ga Ga Ga Ga O O O O Zn Zn O O O O Ga Ga Ga Ga O O O O Zn Zn O O O O Ga Ga Ga Ga O O O O Zn Zn O O O O Ga Ga Ga Ga O O O O Zn Zn O O O O Ga Ga Ga Ga O O O O Zn Zn O O O O Ga Ga Ga Ga O O O O Zn F La Se Se La F La F Se Se La F La F Se Se La F La F Se Se La F La F Se Se La F F La Se Se La F La F Se Se La F La F Se Se La F La F Se Se La F La F Se Se La F", "substrate_atoms": 126, "positions_from_the_learned_potential_A": [[-0.0, 5.88, 6.73], [-2.87, 4.22, 7.03], [-2.87, 7.55, 7.03], [2.87, 4.22, 7.03], [2.87, 7.55, 7.03], [1.55, 2.85, 7.27], [-1.55, 2.85, 7.27], [1.55, 8.92, 7.27], [-1.55, 8.92, 7.27], [0.0, 7.61, 7.1], [-0.0, 4.16, 7.09], [0.0, 1.7, 7.26], [-0.0, 10.07, 7.26], [-2.98, 5.88, 8.03], [2.98, 5.88, 8.03], [-1.33, 2.96, 9.21], [1.33, 8.81, 9.21], [-1.33, 8.81, 9.21], [1.32, 2.96, 9.21], [0.0, 4.38, 9.3], [-0.0, 1.44, 9.19], [0.0, 10.33, 9.19], [0.0, 7.38, 9.3], [-4.53, 5.88, 9.3], [-1.31, 5.88, 9.26], [1.31, 5.88, 9.26], [4.53, 5.88, 9.31], [2.94, 8.83, 10.31], [-2.94, 8.83, 10.31], [0.0, 7.2, 11.24], [-0.0, 10.44, 11.2], [0.0, 1.33, 11.2], [0.0, 4.57, 11.24], [4.42, 5.88, 11.3], [1.48, 5.88, 11.3], [-1.48, 5.88, 11.3], [-4.42, 5.88, 11.29], [-2.94, 4.56, 11.4], [2.94, 7.21, 11.4], [2.94, 4.56, 11.4], [-2.94, 7.21, 11.4], [0.0, 8.83, 12.34], [0.0, 2.94, 12.34], [1.61, 5.88, 13.29], [-1.61, 5.88, 13.29], [-4.28, 5.88, 13.29], [4.28, 5.88, 13.29], [2.94, 7.36, 13.38], [2.94, 4.41, 13.38], [-2.94, 7.36, 13.38], [-2.94, 4.41, 13.38], [-1.61, 8.83, 13.48], [1.61, 8.83, 13.48], [-1.61, 2.94, 13.48], [1.61, 2.94, 13.48], [0.0, 5.88, 14.42], [0.0, 0.0, 14.42], [-2.94, 4.28, 15.37], [-2.94, 7.49, 15.37], [2.94, 4.28, 15.37], [2.94, 7.49, 15.37], [1.47, 2.94, 15.46], [-1.47, 2.94, 15.46], [1.47, 8.83, 15.46], [-1.47, 8.83, 15.46], [-0.0, 7.49, 15.56], [0.0, 4.28, 15.56], [0.0, 1.61, 15.56], [0.0, 10.16, 15.56], [-2.94, 5.88, 16.5], [2.94, 5.88, 16.5], [-1.34, 2.94, 17.45], [1.34, 8.83, 17.45], [-1.34, 8.83, 17.45], [1.34, 2.94, 17.45], [0.0, 4.41, 17.54], [0.0, 1.47, 17.54], [0.0, 10.3, 17.54], [0.0, 7.36, 17.54], [-4.55, 5.88, 17.64], [-1.34, 5.88, 17.64], [1.34, 5.88, 17.64], [4.55, 5.88, 17.64], [-2.94, 2.94, 18.58], [2.94, 2.94, 18.58], [0.0, 7.21, 19.53], [-0.0, 10.45, 19.53], [-0.0, 1.33, 19.54], [0.01, 4.55, 19.53], [4.41, 5.88, 19.61], [1.48, 5.88, 19.61], [-1.46, 5.88, 19.61], [-4.41, 5.89, 19.59], [-2.93, 4.56, 19.71], [2.94, 7.22, 19.74], [2.94, 4.55, 19.74], [-2.93, 7.21, 19.71], [-0.02, 8.82, 20.6], [-0.01, 2.94, 20.62], [1.61, 5.88, 21.64], [-1.59, 5.89, 21.65], [-4.26, 5.9, 21.58], [4.27, 5.88, 21.64], [2.93, 7.37, 21.7], [2.93, 4.43, 21.73], [-2.92, 7.34, 21.66], [-2.95, 4.43, 21.66], [-1.63, 8.82, 21.77], [1.58, 8.86, 21.74], [-1.61, 2.99, 21.76], [1.62, 2.92, 21.76], [0.04, 5.93, 22.83], [-5.84, 5.84, 22.68], [-3.03, 4.3, 23.68], [-2.99, 7.45, 23.79], [2.97, 4.15, 23.78], [2.92, 7.59, 23.64], [1.4, 2.86, 23.65], [-1.46, 3.02, 23.7], [1.37, 8.85, 23.67], [-1.44, 8.82, 23.7], [-0.04, 7.59, 23.89], [0.03, 4.23, 23.98], [-0.05, 1.59, 23.81], [-0.07, 10.2, 24.0], [-3.07, 5.86, 24.87], [-1.18, 8.97, 44.47], [0.3, 10.43, 43.25], [3.23, 4.57, 42.09], [0.32, 7.48, 42.09], [3.24, 7.5, 40.92], [0.3, 10.44, 40.88], [-4.11, 6.03, 39.67], [-1.18, 3.08, 39.67], [4.71, 6.03, 38.45], [1.78, 8.96, 38.45], [1.77, 6.02, 37.25], [-1.17, 8.97, 37.24], [0.3, 10.44, 36.01], [3.24, 7.49, 36.03], [3.24, 4.55, 34.8], [0.3, 7.49, 34.8], [3.24, 7.49, 33.6], [0.3, 10.44, 33.58], [-4.11, 6.02, 32.36], [-1.17, 3.08, 32.37], [4.73, 6.03, 31.17], [1.77, 8.98, 31.2], [1.74, 6.16, 29.87], [-1.18, 9.05, 30.02], [0.3, 10.42, 28.67], [3.2, 7.63, 28.76], [0.37, 1.55, 27.48], [-2.81, 5.1, 27.06], [4.03, 6.16, 25.26], [-1.62, 2.76, 25.6], [-4.12, 6.02, 44.47], [-2.65, 7.49, 43.25], [0.29, 1.63, 42.09], [-2.63, 4.54, 42.09], [0.3, 4.55, 40.92], [-2.64, 7.5, 40.88], [-1.17, 8.97, 39.67], [1.77, 6.03, 39.67], [1.77, 3.08, 38.45], [-1.16, 6.02, 38.45], [-1.17, 3.08, 37.25], [-4.11, 6.02, 37.24], [-2.64, 7.49, 36.01], [0.3, 4.55, 36.03], [0.3, 1.61, 34.8], [-2.64, 4.55, 34.8], [0.3, 4.55, 33.6], [-2.64, 7.49, 33.58], [-1.17, 8.97, 32.36], [1.77, 6.02, 32.37], [1.75, 3.07, 31.19], [-1.18, 6.03, 31.19], [-1.13, 2.93, 29.93], [-4.06, 5.92, 29.93], [-2.69, 7.59, 28.75], [0.18, 4.56, 28.79], [3.24, 4.47, 27.58], [0.13, 7.58, 27.61], [0.19, 4.72, 26.42], [1.73, 6.03, 25.39]], "relaxed_positions_A": [[-0.0, 5.88, 6.73], [-2.87, 4.22, 7.03], [-2.87, 7.55, 7.03], [2.87, 4.22, 7.03], [2.87, 7.55, 7.03], [1.55, 2.85, 7.27], [-1.55, 2.85, 7.27], [1.55, 8.92, 7.27], [-1.55, 8.92, 7.27], [0.0, 7.61, 7.1], [-0.0, 4.16, 7.09], [0.0, 1.7, 7.26], [-0.0, 10.07, 7.26], [-2.98, 5.88, 8.03], [2.98, 5.88, 8.03], [-1.33, 2.96, 9.21], [1.33, 8.81, 9.21], [-1.33, 8.81, 9.21], [1.32, 2.96, 9.21], [0.0, 4.38, 9.3], [-0.0, 1.44, 9.19], [0.0, 10.33, 9.19], [0.0, 7.38, 9.3], [-4.53, 5.88, 9.3], [-1.31, 5.88, 9.26], [1.31, 5.88, 9.26], [4.53, 5.88, 9.31], [2.94, 8.83, 10.31], [-2.94, 8.83, 10.31], [0.0, 7.2, 11.24], [-0.0, 10.44, 11.2], [0.0, 1.33, 11.2], [0.0, 4.57, 11.24], [4.42, 5.88, 11.3], [1.48, 5.88, 11.3], [-1.48, 5.88, 11.3], [-4.42, 5.88, 11.29], [-2.94, 4.56, 11.4], [2.94, 7.21, 11.4], [2.94, 4.56, 11.4], [-2.94, 7.21, 11.4], [0.0, 8.83, 12.34], [0.0, 2.94, 12.34], [1.61, 5.88, 13.29], [-1.61, 5.88, 13.29], [-4.28, 5.88, 13.29], [4.28, 5.88, 13.29], [2.94, 7.36, 13.38], [2.94, 4.41, 13.38], [-2.94, 7.36, 13.38], [-2.94, 4.41, 13.38], [-1.61, 8.83, 13.48], [1.61, 8.83, 13.48], [-1.61, 2.94, 13.48], [1.61, 2.94, 13.48], [0.0, 5.88, 14.42], [0.0, 0.0, 14.42], [-2.94, 4.28, 15.37], [-2.94, 7.49, 15.37], [2.94, 4.28, 15.37], [2.94, 7.49, 15.37], [1.47, 2.94, 15.46], [-1.47, 2.94, 15.46], [1.47, 8.83, 15.46], [-1.47, 8.83, 15.46], [0.0, 7.49, 15.56], [0.0, 4.28, 15.56], [0.0, 1.61, 15.56], [0.0, 10.16, 15.56], [-2.94, 5.88, 16.5], [2.94, 5.88, 16.5], [-1.34, 2.94, 17.45], [1.34, 8.83, 17.45], [-1.34, 8.83, 17.45], [1.34, 2.94, 17.45], [0.0, 4.41, 17.54], [0.0, 1.47, 17.54], [0.0, 10.3, 17.54], [0.0, 7.36, 17.54], [-4.55, 5.88, 17.64], [-1.34, 5.88, 17.64], [1.34, 5.88, 17.64], [4.55, 5.88, 17.64], [-2.94, 2.94, 18.58], [2.94, 2.94, 18.58], [0.01, 7.21, 19.52], [-0.0, 10.44, 19.52], [-0.0, 1.33, 19.52], [0.0, 4.55, 19.52], [4.41, 5.88, 19.62], [1.47, 5.88, 19.63], [-1.46, 5.88, 19.62], [-4.41, 5.89, 19.6], [-2.94, 4.56, 19.69], [2.94, 7.22, 19.72], [2.94, 4.55, 19.73], [-2.93, 7.21, 19.7], [-0.02, 8.82, 20.62], [-0.0, 2.94, 20.63], [1.6, 5.88, 21.63], [-1.58, 5.89, 21.63], [-4.27, 5.9, 21.57], [4.27, 5.88, 21.62], [2.93, 7.37, 21.7], [2.94, 4.43, 21.74], [-2.92, 7.34, 21.68], [-2.95, 4.43, 21.67], [-1.63, 8.82, 21.75], [1.58, 8.86, 21.73], [-1.62, 2.99, 21.74], [1.62, 2.92, 21.75], [0.05, 5.92, 22.86], [-5.84, 5.85, 22.71], [-3.02, 4.32, 23.65], [-3.0, 7.44, 23.76], [2.97, 4.15, 23.75], [2.92, 7.6, 23.63], [1.4, 2.87, 23.65], [-1.46, 3.02, 23.7], [1.37, 8.85, 23.68], [-1.43, 8.83, 23.69], [-0.04, 7.6, 23.84], [0.03, 4.23, 23.95], [-0.05, 1.61, 23.79], [-0.06, 10.2, 23.97], [-3.09, 5.87, 24.88], [-1.19, 8.96, 44.51], [0.29, 10.43, 43.28], [3.22, 4.57, 42.12], [0.31, 7.48, 42.13], [3.23, 7.49, 40.96], [0.3, 10.43, 40.92], [-4.12, 6.02, 39.7], [-1.18, 3.08, 39.7], [4.7, 6.02, 38.49], [1.77, 8.95, 38.49], [1.77, 6.02, 37.28], [-1.18, 8.96, 37.27], [0.29, 10.43, 36.05], [3.24, 7.49, 36.06], [3.24, 4.55, 34.84], [0.29, 7.49, 34.84], [3.24, 7.49, 33.63], [0.29, 10.43, 33.62], [-4.12, 6.02, 32.39], [-1.18, 3.08, 32.41], [4.72, 6.02, 31.17], [1.77, 8.98, 31.2], [1.74, 6.14, 29.92], [-1.18, 9.03, 30.02], [0.3, 10.41, 28.74], [3.2, 7.6, 28.79], [0.35, 1.55, 27.45], [-2.81, 5.06, 27.05], [4.0, 6.23, 25.35], [-1.64, 2.79, 25.58], [-4.13, 6.02, 44.51], [-2.65, 7.49, 43.28], [0.28, 1.62, 42.12], [-2.63, 4.54, 42.13], [0.29, 4.55, 40.96], [-2.64, 7.49, 40.92], [-1.18, 8.97, 39.7], [1.76, 6.02, 39.7], [1.76, 3.08, 38.49], [-1.17, 6.01, 38.49], [-1.18, 3.08, 37.28], [-4.12, 6.02, 37.27], [-2.65, 7.49, 36.05], [0.29, 4.55, 36.06], [0.29, 1.61, 34.84], [-2.65, 4.55, 34.84], [0.29, 4.55, 33.63], [-2.65, 7.49, 33.62], [-1.18, 8.96, 32.39], [1.77, 6.02, 32.41], [1.75, 3.07, 31.19], [-1.19, 6.02, 31.19], [-1.15, 2.95, 29.98], [-4.07, 5.93, 29.93], [-2.67, 7.56, 28.78], [0.18, 4.55, 28.8], [3.24, 4.45, 27.57], [0.14, 7.58, 27.58], [0.21, 4.71, 26.47], [1.71, 5.99, 25.34]], "largest_force_eV_per_A": 0.076}, "notes_on_the_results": {"warnings": ["ZnGa₂O₄'s bare levels, and so the dipole, are those of its partly filled plane, and may be far from a real surface's. So may the line-up, where the crystals hardly bond.", "The joined cell has rearranged, moving an atom of La in LaSeF by 1.8 Å, and another search could end elsewhere.", "Another arrangement ties with the reported one, so its values could have come first.", "The comparison with measurements was made on an earlier build than this pair's runs, and wasn't repeated on theirs."], "why_null": "Values of work_of_separation_J_per_m2, other_endings and interface_dipole_eV that aren't known to be sound are left out."}, "run_times": ["structure search with the learned potential PET-MAD and D3 (186 atoms): 798 s on 16 vCPUs (AMD EPYC).", "r²SCAN+rVV10 potentials and edges of a bulk crystal in our DFT code, 2 runs (6 to 14 atoms): 4 to 6 s each on 16 vCPUs (AMD EPYC).", "HSE06 band edges of a bulk crystal in our DFT code, 2 runs (6 to 14 atoms): 10 to 18 s each on 16 vCPUs (AMD EPYC, Intel Xeon).", "r²SCAN+rVV10 relaxation of a slab in our DFT code, 5 runs (60 to 186 atoms): 78 to 823 s each on 16 vCPUs (AMD EPYC, Intel Xeon).", "r²SCAN+rVV10 single point of a slab in our DFT code, 2 runs (186 atoms): 215 to 434 s each on 60 vCPUs (Intel Xeon).", "r²SCAN+rVV10 single point of a slab in our DFT code, 3 runs (60 to 126 atoms): 69 to 167 s each on 16 vCPUs (AMD EPYC, Intel Xeon).", "structure search with the learned potential PET-MAD and D3 (186 atoms): 462 s on 16 vCPUs (Intel Xeon).", "r²SCAN+rVV10 single point of a slab in our DFT code, 2 runs (186 atoms): 280 to 282 s each on 32 vCPUs (AMD EPYC, Intel Xeon).", "r²SCAN+rVV10 single point of a slab in our DFT code, 4 runs (60 to 126 atoms): 82 to 268 s each on 16 vCPUs (AMD EPYC, Intel Xeon).", "potentials and band edges of a bulk crystal in our DFT code, in r²SCAN+rVV10, 2 runs (6 to 14 atoms): 4 to 15 s each on 16 vCPUs (AMD EPYC, Intel Xeon).", "r²SCAN+rVV10 relaxation of a slab in our DFT code, 2 runs (126 to 186 atoms): 107 to 432 s each on 16 vCPUs (Intel Xeon).", "r²SCAN+rVV10 relaxation of a slab in our DFT code (60 atoms): 127 s on 8 vCPUs (AMD EPYC).", "energies of bare slabs, with their faces cut and relaxed, in the learned potential PET-MAD with D3 (126 atoms): 87 s on 4 vCPUs (AMD EPYC).", "HSE06 band edges of ZnGa₂O₄, at listed points and over the zone, in our DFT code (14 atoms): 19 s on 16 vCPUs (AMD EPYC).", "HSE06 band edges of LaSeF, at listed points and over the zone, in our DFT code (6 atoms): 18 s on 16 vCPUs (Intel Xeon)."]}